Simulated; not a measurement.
{"formula": "Ca8As5At", "space_group": "I-4", "property": "relaxed structure and formation energy", "method": {"name": "r²SCAN+rVV10", "program": "our DFT code", "known_error": "On compounds with a large volume per atom in our tests, it missed measured formation enthalpies by 0.06 eV per atom and volumes by 1.7% on average."}, "notes": ["A learned potential took the relaxation's first steps, and DFT finished it. No distortion of lower symmetry was looked for, except any that an order of spins or orbitals brings, so the crystal may be unstable against one.", "The values with spin–orbit coupling rest on a further run, with no atom moved. All the others leave it out. In our tests on six compounds, our DFT code and VASP differed by 0.01 eV per atom on average in the coupling's effect on the formation energy.", "The hull is built from a list of measured and predicted phases of these elements, in the same method. Most of those were relaxed by a learned potential and then loosely by DFT, which in a few left the potential's cell as it was.", "A label such as Ca1 counts that element's sites, in the structure's order.", "Our list of phases has no other structure of this formula, so none was compared.", "Nearly all the compounds of At from which the hull is built are copies of like elements' compounds, so a missing competing phase is likelier than usual.", "Spin–orbit coupling, left out unless a result names it, is strong in At. In our r²SCAN tests it raised four astatides' formation energies by 0.2 eV per At atom, lowered KAtF₄'s by as much, and narrowed the astatides' gaps by up to 0.9 eV.", "Astatine has no stable isotope, so this crystal is radioactive.", "The gap in r²SCAN+rVV10 is typically 20 to 30% too narrow, by our tests.", "With spin–orbit coupling a gap in r²SCAN+rVV10 is usually too narrow, so it needn't be nearer the real one than the gap without."], "values": {"formation_energy_eV_per_atom": -1.416, "energy_above_hull_meV_per_atom": 13, "band_gap_eV": 1.87, "gap_is_direct": false, "least_direct_gap_eV": 1.94, "density_g_per_cm3": 4.07, "volume_Å3_per_atom": 26.38, "magnetic_order": "none", "formation_energy_with_spin_orbit_eV_per_atom": -1.399, "band_gap_with_spin_orbit_eV": 1.75, "least_direct_gap_with_spin_orbit_eV": 1.82, "dimensions_of_bonding": 3, "is_polar": false, "nearest_neighbours_Å": {"Ca–As": 2.89, "Ca–At": 3.22}, "neighbours": {"Ca1": "5 As at 2.89 to 3.44 Å, 1 Ca at 3.39 Å and 1 At at 3.42 Å", "Ca2": "5 As at 2.94 to 3.22 Å, 1 Ca at 3.22 Å and 1 At at 3.22 Å [CaAs₅At octahedron, angles 81 to 112°]", "As1": "8 Ca (4 at 2.93 and 4 at 3.20 Å)", "As2": "8 Ca at 2.89 to 3.44 Å", "At": "8 Ca (4 at 3.22 and 4 at 3.42 Å)"}, "lowest_mixture_of_other_formulas": [{"formula": "Ca3As2", "space_group": "Pnma", "share_of_atoms": 0.714, "formation_energy_eV_per_atom": -1.382, "structure_is_from": "our own calculations"}, {"formula": "Ca2AsAt", "space_group": "R-3m", "share_of_atoms": 0.286, "formation_energy_eV_per_atom": -1.546, "structure_is_by_analogy": true}], "energy_above_that_mixture_meV_per_atom": 13}, "structure": {"cell": {"a": 9.082, "c": 8.954}, "sites": [["Ca", "8g", 0.0687, 0.3071, 0.929], ["Ca", "8g", 0.0791, 0.1589, 0.3089], ["As", "2a", 0, 0, 0], ["As", "8g", 0.1348, 0.2473, 0.6192], ["At", "2c", 0, 0.5, 0.25]], "relaxed_in": "r²SCAN+rVV10", "before_relaxation": {"source": "a guess, made by putting other elements into another crystal's structure, with its cell estimated from like compounds, by learned potentials and a fit to DFT's volumes", "space_group": "I-4", "cell": {"a": 9.098, "c": 8.995}, "sites": [["Ca", "8g", 0.0707, 0.3069, 0.9281], ["Ca", "8g", 0.0773, 0.1593, 0.3074], ["As", "2a", 0, 0, 0], ["As", "8g", 0.1342, 0.2484, 0.618], ["At", "2c", 0, 0.5, 0.25]]}}, "notes_on_the_results": {"notes": ["Through its 5 As, Ca1 shares faces with 2 Ca, edges with 8 Ca, and corners with 13 Ca (Ca–As–Ca 99 to 165°). Through its 5 As, Ca2 shares faces with 3 Ca, edges with 5 Ca, and corners with 16 Ca (Ca–As–Ca 95 to 165°). That count leaves out At.", "The formation energy is relative to fcc Ca, grey As and solid At₂ (a calculated form, as the solid has never been made).", "The relaxed crystal is itself among the listed phases, one built by analogy with a form of Ca₈As₅I.", "No moments survive from a start with parallel spins.", "The band gap is indirect, from Γ to a point near k = (0.27, 0.67, 0.07). The least direct gap lies at Γ. Here k is in the reciprocal axes of the conventional cell."]}, "run_times": {"relaxation_and_ground_state": ["The learned potential PET-MAD, first guess at the structure, which DFT may not use (14 atoms): 10 s on 4 vCPUs (Intel Xeon).", "Our DFT code, r²SCAN+rVV10 single point, 3 runs (14 atoms): from 31 s (3×3×3 k-mesh) to 2.3 min (3×3×3 k-mesh, spin-polarised) on 4 vCPUs (Intel Xeon), summing to 3.6 min.", "Our DFT code, r²SCAN+rVV10 relaxation (14 atoms, 3×3×3 k-mesh, 7 steps): 31 s on 16 vCPUs (AMD EPYC).", "Our DFT code, r²SCAN+rVV10 single point with band energies, 2 runs (14 atoms, 3×3×3 k-mesh): 18 s (bands at 30 k-points) and 27 s (bands at 44 k-points) on 16 vCPUs (Intel Xeon).", "Our DFT code, r²SCAN+rVV10 single point with band energies (14 atoms, 3×3×3 k-mesh, bands at 19 k-points): 73 s on 4 vCPUs (Intel Xeon).", "Our DFT code, r²SCAN+rVV10+SOC single point with band energies, 2 runs (14 atoms, 3×3×3 k-mesh): 71 s (bands at 9 k-points) and 17 min (with a search for the band edges over many further k-points) on 16 vCPUs (Intel Xeon).", "Together these used 5.5 vCPU-hours."]}}